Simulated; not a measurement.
{"formula": "Cs2PuS3", "space_group": "P2_1/m", "property": "effective masses", "method": {"name": "r²SCAN+rVV10 without spin–orbit coupling or phonons, as the bare bands' conductivity masses, averaged over each edge's carriers at 300 K", "program": "The DFT code and BoltzTraP2 26.3.1", "known_error": "We have no test on magnets or on bands as narrow as its electrons', whose masses depend strongly on the functional, and whose real carriers often hop as small polarons."}, "notes": ["A carrier's mass is the harmonic mean over directions.", "The distance to the next band is the least at one k-point, among the states within 0.1 eV of the edge.", "A density-of-states mass is that of one band with both spins which would hold as many carriers.", "The moments are held in their order, which a real crystal may have lost at 300 K. Another order, even of nearly the same energy, can halve or double a heavy mass.", "Values are capped at 50 mₑ. A heavier mass is only rough, and the interpolation's noise can make it far too light.", "In reality an actinide's 5f bands are much changed by spin–orbit coupling and by correlation, which are left out, so the figures for any edge that is made of them are only a rough guide.", "Coordinates of k are in the reciprocal axes of the conventional cell.", "The remaining notes are on the crystal's structure and ground state.", "A partly filled 5f shell has several states in r²SCAN, and a calculation can end in one that is up to 0.1 eV per atom above the lowest, with another gap and another ranking of the magnetic orders.", "r²SCAN puts the filled 5f levels of plutonium too high and the empty ones too low, so the real gap may be much wider than r²SCAN's.", "With spin–orbit coupling a gap in r²SCAN+rVV10 is usually too narrow, so it needn't be nearer the real one than the gap without.", "r²SCAN+rVV10 can choose the wrong magnetic order, or give one to a crystal that really has none."], "caution": "Some of these results are doubtful; see the notes after them.", "values": {"electron_mass_mₑ": 26, "electron_masses_by_direction_mₑ": {"along b": 9.4, "at 11° from the normal to the bc plane": "over 50", "at 11° from c": "over 50"}, "electron_density_of_states_mass_mₑ": 14, "effective_density_of_conduction_states_at_300_K_per_cm3": 1.4e+21, "conduction_bottom_at": "zone-boundary point k = (0.5, 0.5, −0.5)", "distance_to_the_next_conduction_band_of_its_spin_eV": 0.0, "distance_to_the_conduction_bottom_of_the_other_spin_eV": 1.28, "hole_mass_mₑ": 1.6, "hole_masses_by_direction_mₑ": {"along b": 0.66, "at 19° from [101]": 5.5, "at 4° from [10−1]": 7.3}, "hole_density_of_states_mass_mₑ": 1.7, "effective_density_of_valence_states_at_300_K_per_cm3": 5.7e+19, "valence_top_at": "Γ", "distance_to_the_next_valence_band_of_its_spin_eV": 0.0, "distance_to_the_valence_top_of_the_other_spin_eV": 0.53}, "structure": {"cell": {"a": 8.403, "b": 4.193, "c": 10.988, "beta": 95.6}, "sites": [["Cs", "2e", 0.0776, 0.25, 0.147], ["Cs", "2e", 0.7563, 0.25, 0.5239], ["Pu", "2e", 0.4174, 0.25, 0.8389], ["S", "2e", 0.1507, 0.25, 0.7048], ["S", "2e", 0.4624, 0.25, 0.2814], ["S", "2e", 0.6776, 0.25, 0.0172]], "relaxed_in": "r²SCAN+rVV10", "starting_structure": "a guess, made by putting other elements into another crystal's structure, and relaxing or resizing it with learned potentials"}, "ground_state": {"method": "r²SCAN+rVV10", "program": "dft", "energy_above_hull_meV_per_atom": 0, "magnetic_order": "ferromagnetic", "kind_of_order_is_decided_in_this_method": false}, "notes_on_the_results": {"notes": ["Electrons, whose edge lies at the zone-boundary point k = (0.5, 0.5, −0.5): 9.44 mₑ along b, 160 at 11° from the normal to the bc plane and 300 at 11° from c, with a harmonic mean of 26.0. Their density-of-states mass, that of one band with both spins which would hold as many carriers as all their valleys do, is 14.5 mₑ. Two bands of one spin meet at the edge, to within 5 meV. The other spin's edge lies about 1.28 eV higher.", "HSE06 puts the conduction bottom at Γ, so the electrons' masses may differ from these.", "The gap of these bands, 0.65 eV, is well under HSE06's, 1.62, so their edges may be other states than the real ones, or have other shapes.", "The remaining notes are on the crystal's structure and ground state.", "The ground state's moments on plutonium are the spins alone, without the orbital moments that spin–orbit coupling brings. The real moments on plutonium, and their order, may be quite different, or they may vanish.", "The magnetic order is undecided, since the lowest states are too close to rank with confidence."]}, "run_times": {"this_property": ["r²SCAN+rVV10 single point with band energies, 6 runs (12 atoms, 120 k-points, spin-polarised): from 78 s to 4.2 min (both of those: bands at 320 k-points) on 16 vCPUs, summing to 15 min.", "BoltzTraP2, band interpolation and Boltzmann transport (12 atoms, 11 bands, 803 irreducible k-points): 35 s on 4 vCPUs (AMD EPYC).", "Together these used 4.1 vCPU-hours."]}}